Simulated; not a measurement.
{"reaction": "WOF4 + H2 → WH(OH)F4", "what": "Addition in the gas: the H–H bond of H2 adds across W=O, with H going to W.", "about": "One reaction of two uncharged molecules in the gas. The first is a precursor for atomic layer or chemical vapour deposition, a fragment of one or the product of its earlier exchanges, and the other a co-reactant, etchant, by-product or radical that it may meet. Such reactions run where doses overlap, and are only analogues of those on a surface. The reaction was listed by rule, so the same pair may react faster in another way, and its molecules may never have been made. Each is taken as a monomer, though some, such as BH3 and many of Al's, dimerise. Formulas show which atoms are joined, and no multiple bonds.", "method": {"program": "PySCF 2.15.1, in Gaussian basis sets with density fitting. Elements beyond Kr have scalar-relativistic core potentials, and lighter ones no relativity.", "search": "The learned potential OrbMol-v2 searched each molecule's shapes, conformers and spins. It sought the path from random guesses with the bonds half made, and by drawing the free molecules together, and followed each saddle down on both sides. Isomers of one complex are taken to interconvert freely.", "structures": "The lowest few forms of each molecule and the lowest path's saddles were relaxed in ωB97X-D3(BJ), in def2-TZVP with def2-SVP on C and H. So were that path's intermediates, and the reactants' complex and the deepest one where the potential binds them by over 34 kJ/mol, in one whole spin. That functional also gave the harmonic vibrations (by finite differences), the dipoles, the Mayer bond orders and the Hirshfeld charges, whose free atoms are spherical, spin-restricted Hartree–Fock ones.", "energies": "Single points on those structures in def2-TZVPD, with no counterpoise correction. ωB97M-V is the main method, and each molecule has the spin that is lowest in it. Open shells are unrestricted, and so is a singlet saddle, pair's complex or molecule with a partly filled d shell, where ωB97X-D3(BJ) finds that lower. Those states were tested for stability only in that functional, from which the others start. The d⁰ molecules of Cr, Ru and Os were tested too, unless a doubt says otherwise, but are taken as open shells only where all four functionals prefer that by 8 kJ/mol or more, since exact exchange favours it. Other singlet molecules are restricted and untested. r²SCAN has no exact exchange, and usually puts barriers too low. Spin–orbit coupling is left out, but for the levels of free O, OH and halogen atoms, which are from separate first-order PBE0 runs in our DFT code.", "CCSD(T)": "On restricted Hartree–Fock orbitals with a frozen core, in def2-TZVPP, plus MP2's change on going to def2-QZVPP. It isn't extrapolated to a complete basis. Transition metals' outer s and p shells, and the d shells of Ga to Br and In to I, are correlated in these valence bases with no counterpoise correction, which overbinds their saddles and complexes (by up to 26 kJ/mol, or 39%, in a few tests in MP2).", "thermal_terms": "Ideal gases at 1 bar, of rigid rotors with unscaled harmonic vibrations, each in one conformer. The entropy of modes under about 100 cm⁻¹ is damped by Grimme's formula. All the methods share these terms.", "rates": "Transition-state theory from the free reactants over each saddle, with Eckart's tunnelling. That is in series with their meeting, as hard spheres 5 Å across, and with the products' parting, by detailed balance with such a meeting (or for a single product, with its falling apart at kT/h). They're forward rates, in the limit of high pressure, with any complex in a steady state. An error of 10 kJ/mol changes one eightfold at 300 °C. The shared entropies' error can be tenfold too, and isn't in the spread."}, "known_errors": ["Against measurements on small molecules, ωB97M-V missed three of our five marks. Its reaction enthalpies are off by 7 kJ/mol on average (8%) in 27 cases with no transition metal, which passed, and by 20 (24%) in 14 with one, which missed. Its 16 rates of abstraction are off threefold on average, which passed. Its 12 other rates are off twentyfold, and their changes between like cases by 106%, which missed. The worst are its only two of transition metals: Ti(NMe2)4 with NH3 is ten million times too slow, for no known reason, and Fe(CO)4 with H2, which changes spin, 20,000 times too fast. Its 20 activation energies are off by 7 kJ/mol (42%), which missed. In that order CCSD(T), which lacks that Ti case, is off by 6%, 16%, elevenfold, eightfold and 21%. Four more cases have no calculated rate. Nearly all the rates are of silanes and germanes, and none is of Mo, W, Ru, Rh or Ir, nor of an exchange between centres, a silylation, an addition to an oxo or a transfer of O.", "In 47 random cases with a rate, most of them small, a separate search from other random starts gave one over ten times higher in 1 (2%), by 300,000 times, and over ten times lower in 2.", "DFT refines only the potential's lowest saddle for a stage, unless that fails. "], "molecules": {"WOF4": {"spin": "singlet", "charges_e": ["W +1.01"], "dipole_D": 0.39, "symmetry_number": 4}, "H2": {"spin": "singlet", "reacting_bonds": ["H–H 0.76 Å, order 1.00"], "dipole_D": 0.0, "symmetry_number": 2}, "WH(OH)F4": {"spin": "singlet", "reacting_bonds": ["W–H 1.70 Å, order 0.95", "H–O 0.97 Å, order 0.93"], "charges_e": ["W +0.87"], "dipole_D": 1.68, "symmetry_number": 1}}, "the_parted_bond_in_the_product": "H–H 3.87 Å, order 0.00", "reaction_enthalpy_at_298_K_kJ_mol": {"ωB97M-V": 102.0, "PW6B95-D3(BJ)": 105.9, "PBE0-D3(BJ)": 100.0, "r²SCAN-D4": 107.7, "CCSD(T)": 123.5, "range": "23.5 kJ/mol, 22% of their mean size", "signs": "agree"}, "of_which_zero_point_kJ_mol": 22.7, "reaction_entropy_at_298_K_J_mol_K": -100.7, "ωB97M-V_reaction_free_energy_at_1_bar_kJ_mol": {"100 °C": 139.9, "200 °C": 150.8, "300 °C": 161.8, "400 °C": 172.9}, "paths": [{"whole_spin": "singlet", "tries": 192, "path": "The lowest found. A lower one may exist.", "stages": [{"saddle_between": "the reactants' complex and the product, by descents in DFT", "imaginary_mode_cm-1": "1562i", "enthalpy_over_the_free_reactants_at_298_K_kJ_mol": {"ωB97M-V": 194.4, "PW6B95-D3(BJ)": 194.7, "PBE0-D3(BJ)": 182.1, "r²SCAN-D4": 181.2, "CCSD(T)": 203.6, "range": "22.4 kJ/mol, 12% of their mean size", "signs": "agree"}, "of_which_zero_point_kJ_mol": 10.9, "entropy_at_298_K_J_mol_K": -109.5, "parting": ["H–H 1.13 Å, order 0.32"], "forming": ["W–H 1.87 Å, order 0.62", "H–O 1.20 Å, order 0.43"], "other_bonds_between_the_two": ["W–H 1.91 Å, order 0.25"], "charge_on_the_first_reactants_atoms_e": -0.09, "structure_Å": "W 0.00 0.00 0.00; F 1.66 0.44 0.67; F -0.18 1.52 -1.06; F 0.76 -0.80 -1.48; F -0.84 0.96 1.33; O -0.60 -1.55 0.63; H -1.68 -0.30 -0.77; H -1.49 -1.19 -0.10"}]}], "rates": {"°C": [100, 200, 300, 400], "log10_rate_constant_cm3_per_molecule_and_s": {"ωB97M-V": [-38.4, -33.0, -29.3, -26.7], "PW6B95-D3(BJ)": [-38.5, -33.0, -29.3, -26.7], "PBE0-D3(BJ)": [-36.7, -31.6, -28.2, -25.7], "r²SCAN-D4": [-36.6, -31.5, -28.1, -25.6], "CCSD(T)": [-39.7, -34.0, -30.1, -27.4], "range": [3.1, 2.5, 2.0, 1.8]}, "ωB97M-V_log10_chance_per_collision": [-29.6, -24.2, -20.6, -18.0], "ωB97M-V_limited_at_300_°C_by": "a saddle", "ωB97M-V_tunnelling_factor_at_the_highest_saddle": [8.1, 3.1, 2.1, 1.7]}, "doubts": ["A single product has to lose its energy in collisions, so at a reactor's low pressure the rate can be far lower, or the product may fall apart in another way."], "run_times": ["search over shapes, conformers and spins, with the learned potential OrbMol-v2, 3 runs (2 to 8 atoms): 12 to 43 s each on 4 vCPUs (AMD EPYC, Intel Xeon).", "ωB97X-D3(BJ) relaxations and vibrations, and single points in four functionals, in PySCF, 2 runs (6 to 8 atoms): 185 to 616 s each on 8 vCPUs (AMD EPYC).", "ωB97X-D3(BJ) relaxations and vibrations, and single points in four functionals, in PySCF (2 atoms): 8 s on 4 vCPUs (AMD EPYC).", "search for a reaction's path, with the learned potential OrbMol-v2, 2 runs (8 atoms): 167 to 225 s each on 16 vCPUs (AMD EPYC, Intel Xeon).", "ωB97X-D3(BJ) saddle search and vibrations, and single points in four functionals, in PySCF (8 atoms): 1,065 s on 8 vCPUs (Intel Xeon).", "CCSD(T) in a triple-zeta basis, and MP2 in that and a quadruple-zeta one, in PySCF, 2 runs (8 atoms): 505 to 518 s each on 16 vCPUs (AMD EPYC).", "CCSD(T) in a triple-zeta basis, and MP2 in that and a quadruple-zeta one, in PySCF (6 atoms): 486 s on 8 vCPUs (AMD EPYC).", "CCSD(T) in a triple-zeta basis, and MP2 in that and a quadruple-zeta one, in PySCF (2 atoms): 4 s on 4 vCPUs (AMD EPYC)."]}